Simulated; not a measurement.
{"formula": "La2MgTe4", "space_group": "I-42d", "property": "surface energy and band edges", "of": {"face": "(1 0 1)", "terminations": ["Te, with La at 0.76 Å beneath it as cut", "Mg, with Te at 0.73 Å beneath it as cut"]}, "method": {"name": "r²SCAN+rVV10 on a slab", "program": "dft"}, "notes": ["The cut breaks 9.3 La–Te (3.15 to 3.45 Å) and 4.7 Mg–Te (2.95 Å) bonds per nm², besides 4.7 Mg–Te (3.65 Å) contacts, for the two new faces together.", "The slab's two sides differ, so its energy and stress are their means, and any pair of numbers is in the order of the terminations.", "The slab is bare and stoichiometric. A learned potential (PET-OMat) chose its cut.", "The values leave out spin–orbit coupling.", "The remaining notes are on the crystal's structure and ground state.", "The gap in r²SCAN+rVV10 is typically 20 to 30% too narrow, by our tests.", "With spin–orbit coupling a gap in r²SCAN+rVV10 is usually too narrow, so it needn't be nearer the real one than the gap without."], "caution": "Some of these results are doubtful; see the notes after them.", "structure": {"cell": {"a": 9.357, "c": 10.041}, "sites": [["Mg", "4a", 0, 0, 0], ["La", "8d", 0.379, 0.25, 0.125], ["Te", "16e", 0.0692, 0.1986, 0.3058]], "relaxed_in": "r²SCAN+rVV10", "starting_structure": "a guess, made by putting other elements into a known structure and scaling its cell", "slab": {"atoms": 42, "thickness_A": 20.5, "surface_cell": {"a": 8.31, "b": 8.31, "gamma": 68.6}}}, "values": {"mean_surface_energy_J_per_m2": null, "ionisation_energy_eV": null, "electron_affinity_eV": null}, "ground_state": {"method": "r²SCAN+rVV10", "program": "dft", "energy_above_hull_meV_per_atom": 87, "magnetic_order": "none"}, "notes_on_the_results": {"notes": ["As cut, the slab has an electric field inside, from a polar cut or from charge that passes between its sides, and it wasn't relaxed. Another termination of this face needn't have one. Such a field tilts a slab's levels, and makes its energy depend on its thickness. So its figures are unreliable, and none is given as a value."], "on_the_method": {"known_error": "None applies, since it gives no value."}}, "run_times": {"this_property": ["The learned potential PET-OMat, first guess at the structure, which DFT may not use (14 atoms): 8 s on 4 vCPUs (AMD EPYC).", "The learned potential PET-OMat, screening and relaxations of candidate slabs, 4 runs (at most 128 atoms): from 1.9 min (1 face) to 12 min (12 faces) on 16 vCPUs (AMD EPYC), summing to 19 min.", "r²SCAN+rVV10 single point, 35 runs: from 11 s (28 atoms, 24 k-points) to 7.0 min (84 atoms, 28 k-points, cell with vacuum) on 16 vCPUs, summing to 67 min.", "r²SCAN+rVV10 single point, 4 runs (14 atoms): from 19 s (42 k-points) to 39 s (45 k-points) on 4 vCPUs, summing to 2.0 min.", "r²SCAN+rVV10 relaxation in a fixed cell, 9 runs (cell with vacuum): from 22 s (28 atoms, 4 k-points, 5 steps) to 8.5 min (112 atoms, 6 k-points, 10 steps) on 16 vCPUs, summing to 19 min.", "r²SCAN+rVV10 single point with band energies, 4 runs (cell with vacuum): from 92 s (42 atoms, 9 k-points, bands at 20 k-points) to 6.1 min (84 atoms, 6 k-points, bands at 17 k-points) on 16 vCPUs (AMD EPYC), summing to 18 min.", "r²SCAN+rVV10 single point with band energies, 2 runs (14 atoms, bands at 1 k-point): 6 s (16 k-points) and 20 s (32 k-points) on 4 vCPUs.", "HSE06 single point with band energies (14 atoms, 32 k-points, bands at 1 k-point): 34 s on 16 vCPUs (AMD EPYC).", "HSE06 single point, 2 runs (56 atoms, 2 k-points, cell with vacuum): 78 s to 3.9 min each on 16 vCPUs.", "Together these used 34 vCPU-hours.", "These runs were for 10 cuts of its faces together."]}}